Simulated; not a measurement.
{"material": "P4/nmm Bi₂OS₂(001) on P-43m Cu₃NbSe₄(100)", "family": "junctions of semiconductors and insulators", "design": {"substrate": "Cu3NbSe4", "film": "Bi2OS2", "fit": 1}, "method": "One abrupt interface between two stoichiometric slabs in vacuum, at 0 K, with the film strained to the substrate. Indices are on the axes of each space group's standard setting. Each crystal was relaxed beforehand in r²SCAN+rVV10 in VASP. The learned potential PET-MAD ranked its faces and endings, and with D3 chose the arrangement, and but for magnetic metals and some other magnets set the film's thinning and inner displacements and each slab's far face, which DFT holds as they are. r²SCAN+rVV10 in our DFT code (PAW, 480 eV, dipole correction) relaxed up to 6 Å on each side of the interface, and the same atoms of each slab alone, for up to three pairs of endings. The values are those of the pair with the highest work of separation less the cost of its two cuts, which is the potential's less what the bare slabs gain in DFT. That pair's bare substrate is then looked up in a table, made once beforehand, of the slabs that this library's calculations relaxed for the same cut of that face. The lowest in the same cell and on the same k-mesh is taken, unless one on another mesh, or in a smaller cell that tiles this one, is clearly lower. Any with more paired anions is passed over. The table's slab is run as it stands, in this cell and on this k-mesh, and here it's 0.21 J/m² lower than the search's own. So the work of separation, the substrate's bare levels and the dipole are that slab's. The bare film is the search's own, and may not be its lowest. The field that carries the joined cell's band edges to the interface is still fitted with the search's own slab. Band edges are those of the unstrained bulk crystals in HSE06, plus any spin–orbit shift, lined up by the atoms' potentials in each slab's middle, and followed to the interface along any field there. The spin–orbit shifts of Bi₂OS₂ are HSE06's own, on that build. They're how far the whole zone's edges move, against the mean potential, when the coupling is turned on. The spin–orbit shifts of Cu₃NbSe₄ are from r²SCAN in VASP.", "check_against_measurements": {"summary": "The valence offsets were compared with published measurements on 103 pairs, whatever face was measured, and the conduction offsets on 40, many of them derived from measured gaps. They were 0.91 and 0.93 eV off (root mean square). Half of the valence offsets were within 0.38 eV, but 19 missed by over 1 eV, and the worst by 3.9 eV. Sorted afterwards, those with a face that is said to be made neutral by a partly filled plane, or with a warning of a field, did no better than predicting no change, and those with a gap of over 6 eV were about 1.2 eV off. The work and the dipole are unchecked. About a fifth of the library was added after this comparison: most of its magnets, ordered alloys and semimetals, every crystal of over 24 atoms, and those with Pr, Nd or a noble gas.", "properties": {"valence offset": {"bar": "missed, with a mean error in a change of 0.92 eV, against a bar of 0.35 and 1.76 for predicting no change", "least_change_taken_as_resolved": "0.95 eV"}, "conduction offset": {"bar": "missed, with a mean error in a change of 0.70 eV, against a bar of 0.35 and 1.42 for predicting no change", "least_change_taken_as_resolved": "0.95 eV"}}}, "warnings": ["Nothing tests how far the two crystals would react in time, or whether this interface could be grown. Other faces, endings or oxygen contents can give very different values."], "caution": "Some of these results are doubtful; see the notes after them.", "substrate": {"formula": "Cu3NbSe4", "space_group": "P-43m", "lattice_lengths_A": [5.622, 5.622, 5.622], "face": "(100)", "cells_in_the_ending": 2, "outer_planes_before_relaxing": "Cu, Se₄ at 1.4 Å, Cu₄Nb₂ at 2.8 Å", "on_the_relaxed_bare_face": "each element's outermost atom lies at a depth of 0.0 Å for Se, 1.4 Å for Cu and 1.4 Å for Nb", "hse06_gap_eV": 2.15, "r2scan_rvv10_gap_without_spin_orbit_coupling_eV": 1.51, "spin_orbit_coupling_included": true, "bare_ionisation_energy_eV": 6.2, "bare_electron_affinity_eV": 4.06}, "film": {"formula": "Bi2OS2", "space_group": "P4/nmm", "lattice_lengths_A": [3.951, 3.951, 13.92], "face": "(001)", "cells_in_the_ending": 1, "outer_planes_before_relaxing": "S, Bi at 0.4 Å, S at 2.9 Å", "on_the_relaxed_bare_face": "each element's outermost atom lies at a depth of 0.0 Å for S, 0.3 Å for Bi and 5.4 Å for O", "note": "The lattice lengths are the unstrained crystal's, and the bare levels the strained film's.", "hse06_gap_eV": 0.66, "r2scan_rvv10_gap_without_spin_orbit_coupling_eV": 1.16, "spin_orbit_coupling_included": true, "bare_ionisation_energy_eV": 5.41, "bare_electron_affinity_eV": 4.75}, "fit": "4 cells of Bi₂OS₂(001) on 2 of Cu₃NbSe₄(100), with [010] along [011], in 63.2 Å² and 144 atoms; the film is strained by +0.6% and +0.6% in the plane and −0.3% along its normal", "values": {"valence_offset_eV": -0.06, "conduction_offset_eV": -1.54, "work_of_separation_J_per_m2": 0.5, "shortest_distance_across_A": 2.2, "interface_dipole_eV": -0.85, "alignment": "between types I and II, as the two valence edges are nearly level"}, "standard_errors": {}, "definitions": {"valence_offset_eV": "The film's valence edge less the substrate's.", "conduction_offset_eV": "The film's conduction edge less the substrate's.", "work_of_separation_J_per_m2": "The energy to part the interface into two relaxed slabs, with the film still strained.", "shortest_distance_across_A": "The shortest distance between an atom of the substrate and one of the film.", "interface_dipole_eV": "How far joining raises the film's levels against the substrate's, from where a common vacuum level puts them."}, "search": ["the learned potential PET-MAD, with D3's dispersion, relaxed 32 placings, and has a work of separation of 0.73 J/m² for this one, against its own bare slabs", "Cu₃NbSe₄(100) is made neutral by a partly filled outer plane, and ends, before relaxing and in 2 cells of its face, in Cu, Se₄ at 1.4 Å, Cu₄Nb₂ at 2.8 Å", "Bi₂OS₂ ends, before relaxing and in one cell of its face, in S, Bi at 0.4 Å, S at 2.9 Å"], "other_endings": [], "bonding": "shortest distance across 2.20 Å (S–Cu, the film's atom first); contacts within 1.17 times their covalent radii and 0.7 Å of both atoms' shortest: S–Cu 1.6 per nm² at 2.20 Å", "structure": {"cell_A": [[5.622, 5.622, 0.0], [-5.622, 5.622, 0.0], [0.0, 0.0, 64.0]], "symbols": "Cu Se Se Se Se Cu Cu Nb Cu Cu Nb Se Se Se Se Cu Cu Se Se Se Se Cu Cu Nb Cu Cu Nb Se Se Se Se Cu Cu Se Se Se Se Cu Cu Nb Cu Cu Nb Se Se Se Se Cu Cu Se Se Se Se Cu Cu Nb Cu Cu Nb Se Se Se Se Cu S Bi S Bi O O Bi S Bi S S Bi S Bi O O Bi S Bi S S Bi S Bi O O Bi S Bi S S Bi S Bi O O Bi S Bi S S Bi S Bi O O Bi S Bi S S Bi S Bi O O Bi S Bi S S Bi S Bi O O Bi S Bi S S Bi S Bi O O Bi S Bi S", "substrate_atoms": 64, "positions_from_the_learned_potential_A": [[2.8, 2.81, 7.75], [-1.38, 9.87, 8.88], [1.37, 1.38, 8.88], [-1.38, 4.24, 8.86], [1.38, 7.0, 8.86], [0.01, 8.38, 10.28], [2.76, 5.63, 10.28], [2.81, 2.81, 10.33], [-0.01, 2.86, 10.28], [-2.77, 5.61, 10.28], [2.81, 8.43, 10.19], [1.39, 4.22, 11.72], [-1.4, 7.01, 11.72], [1.41, 9.83, 11.65], [4.21, 7.03, 11.65], [2.81, 2.81, 13.07], [2.81, 8.43, 13.07], [-1.4, 9.85, 14.47], [1.4, 1.4, 14.47], [-1.4, 4.23, 14.47], [1.4, 7.02, 14.47], [0.0, 8.43, 15.89], [2.81, 5.62, 15.89], [2.81, 2.81, 15.89], [0.0, 2.81, 15.89], [-2.81, 5.62, 15.89], [2.81, 8.43, 15.89], [1.4, 4.23, 17.3], [-1.4, 7.02, 17.3], [-4.23, 4.23, 17.3], [-1.4, 1.4, 17.3], [2.81, 2.81, 18.7], [2.81, 8.43, 18.7], [-1.4, 9.85, 20.09], [1.4, 1.4, 20.09], [-1.4, 4.23, 20.09], [1.4, 7.02, 20.09], [0.0, 8.43, 21.51], [2.81, 5.62, 21.51], [2.81, 2.81, 21.51], [0.0, 2.81, 21.51], [-2.81, 5.62, 21.51], [2.81, 8.43, 21.51], [1.4, 4.23, 22.92], [-1.4, 7.02, 22.92], [-4.23, 4.23, 22.92], [-1.4, 1.4, 22.92], [2.83, 2.83, 24.33], [2.79, 8.41, 24.29], [-1.4, 9.84, 25.75], [1.42, 1.42, 25.72], [-1.41, 4.21, 25.64], [1.38, 7.0, 25.67], [-0.0, 8.39, 27.11], [2.77, 5.62, 27.11], [2.81, 2.81, 27.19], [0.01, 2.86, 27.07], [-2.76, 5.63, 27.07], [2.8, 8.43, 27.06], [1.36, 4.25, 28.5], [-1.38, 6.98, 28.5], [-4.21, 4.25, 28.47], [-1.37, 1.42, 28.47], [-2.31, 3.31, 29.65], [1.02, 3.87, 56.25], [1.0, 1.05, 55.94], [1.02, 1.05, 53.46], [1.02, 3.86, 52.14], [-0.39, 2.45, 50.9], [2.42, 2.46, 50.9], [1.02, 1.05, 49.65], [1.02, 3.86, 48.3], [1.02, 3.86, 45.8], [1.02, 1.05, 45.45], [1.02, 3.86, 42.46], [1.02, 1.05, 42.11], [1.02, 1.05, 39.61], [1.02, 3.86, 38.27], [-0.39, 2.45, 37.02], [2.42, 2.46, 37.02], [1.02, 1.05, 35.78], [1.02, 3.86, 34.43], [1.06, 3.84, 31.93], [1.1, 1.12, 31.61], [3.83, 6.68, 56.25], [3.82, 3.86, 55.94], [3.83, 3.86, 53.46], [3.84, 6.68, 52.14], [2.42, 5.27, 50.9], [5.23, 5.27, 50.9], [3.83, 3.86, 49.65], [3.83, 6.67, 48.3], [3.83, 6.67, 45.8], [3.83, 3.86, 45.45], [3.83, 6.67, 42.46], [3.83, 3.86, 42.11], [3.83, 3.86, 39.61], [3.84, 6.68, 38.27], [2.42, 5.27, 37.02], [5.23, 5.27, 37.02], [3.83, 3.86, 35.78], [3.83, 6.68, 34.48], [3.8, 6.62, 31.99], [3.88, 3.9, 31.65], [-1.79, 6.68, 56.25], [-1.81, 3.86, 55.94], [-1.79, 3.86, 53.46], [-1.79, 6.68, 52.14], [-3.2, 5.27, 50.9], [-0.39, 5.27, 50.9], [-1.79, 3.86, 49.65], [-1.79, 6.67, 48.3], [-1.79, 6.67, 45.8], [-1.79, 3.86, 45.45], [-1.8, 6.67, 42.46], [-1.79, 3.86, 42.11], [-1.79, 3.86, 39.61], [-1.79, 6.68, 38.27], [-3.2, 5.27, 37.02], [-0.39, 5.27, 37.02], [-1.79, 3.86, 35.78], [-1.79, 6.66, 34.43], [-1.82, 6.72, 31.92], [-1.75, 3.9, 31.69], [1.02, 9.49, 56.25], [1.0, 6.67, 55.94], [1.02, 6.67, 53.46], [1.02, 9.49, 52.14], [-0.39, 8.08, 50.9], [2.42, 8.08, 50.9], [1.02, 6.67, 49.65], [1.02, 9.48, 48.3], [1.02, 9.48, 45.8], [1.02, 6.68, 45.45], [1.02, 9.48, 42.46], [1.02, 6.67, 42.11], [1.02, 6.67, 39.61], [1.02, 9.49, 38.27], [-0.39, 8.08, 37.02], [2.42, 8.08, 37.02], [1.02, 6.67, 35.78], [1.02, 9.48, 34.48], [0.96, 9.47, 31.99], [1.11, 6.76, 31.63]], "relaxed_positions_A": [[2.8, 2.81, 7.75], [-1.38, 9.87, 8.88], [1.37, 1.38, 8.88], [-1.38, 4.24, 8.86], [1.38, 7.0, 8.86], [0.01, 8.38, 10.28], [2.76, 5.63, 10.28], [2.81, 2.81, 10.33], [-0.01, 2.86, 10.28], [-2.77, 5.61, 10.28], [2.81, 8.43, 10.19], [1.39, 4.22, 11.72], [-1.4, 7.01, 11.72], [1.41, 9.83, 11.65], [4.21, 7.03, 11.65], [2.81, 2.81, 13.07], [2.81, 8.43, 13.07], [-1.4, 9.85, 14.47], [1.4, 1.4, 14.47], [-1.4, 4.23, 14.47], [1.4, 7.02, 14.47], [0.0, 8.43, 15.89], [2.81, 5.62, 15.89], [2.81, 2.81, 15.89], [0.0, 2.81, 15.89], [-2.81, 5.62, 15.89], [2.81, 8.43, 15.89], [1.4, 4.23, 17.3], [-1.4, 7.02, 17.3], [-4.23, 4.23, 17.3], [-1.4, 1.4, 17.3], [2.81, 2.81, 18.7], [2.81, 8.43, 18.7], [-1.4, 9.85, 20.09], [1.4, 1.4, 20.09], [-1.4, 4.23, 20.09], [1.4, 7.02, 20.09], [0.0, 8.43, 21.51], [2.81, 5.62, 21.51], [2.81, 2.81, 21.51], [0.0, 2.81, 21.51], [-2.81, 5.62, 21.51], [2.81, 8.43, 21.51], [1.4, 4.23, 22.92], [-1.4, 7.02, 22.92], [-4.23, 4.23, 22.92], [-1.4, 1.4, 22.92], [2.83, 2.83, 24.34], [2.79, 8.41, 24.29], [-1.39, 9.85, 25.76], [1.42, 1.43, 25.71], [-1.4, 4.22, 25.63], [1.38, 7.0, 25.68], [0.0, 8.39, 27.12], [2.77, 5.63, 27.12], [2.81, 2.82, 27.2], [0.01, 2.88, 27.06], [-2.75, 5.64, 27.06], [2.81, 8.43, 27.05], [1.36, 4.25, 28.51], [-1.37, 6.99, 28.51], [-4.18, 4.27, 28.48], [-1.36, 1.45, 28.48], [-2.34, 3.29, 29.67], [1.02, 3.86, 56.28], [1.0, 1.04, 55.97], [1.01, 1.04, 53.49], [1.02, 3.86, 52.17], [-0.39, 2.45, 50.92], [2.42, 2.45, 50.92], [1.01, 1.04, 49.68], [1.01, 3.85, 48.33], [1.01, 3.85, 45.83], [1.01, 1.04, 45.48], [1.01, 3.85, 42.48], [1.01, 1.04, 42.14], [1.01, 1.04, 39.64], [1.02, 3.86, 38.29], [-0.39, 2.45, 37.05], [2.42, 2.45, 37.05], [1.01, 1.04, 35.8], [1.01, 3.85, 34.44], [1.06, 3.83, 31.94], [1.09, 1.11, 31.59], [3.83, 6.67, 56.28], [3.81, 3.85, 55.97], [3.82, 3.85, 53.49], [3.83, 6.67, 52.17], [2.42, 5.26, 50.92], [5.23, 5.26, 50.92], [3.82, 3.85, 49.68], [3.82, 6.66, 48.33], [3.82, 6.66, 45.83], [3.82, 3.86, 45.48], [3.82, 6.66, 42.48], [3.82, 3.85, 42.14], [3.82, 3.85, 39.64], [3.83, 6.67, 38.29], [2.42, 5.26, 37.05], [5.23, 5.26, 37.05], [3.82, 3.85, 35.8], [3.82, 6.66, 34.5], [3.81, 6.62, 32.01], [3.86, 3.89, 31.64], [-1.79, 6.67, 56.28], [-1.81, 3.85, 55.97], [-1.8, 3.85, 53.49], [-1.79, 6.67, 52.17], [-3.21, 5.26, 50.92], [-0.39, 5.26, 50.92], [-1.8, 3.85, 49.68], [-1.8, 6.66, 48.33], [-1.8, 6.66, 45.83], [-1.8, 3.86, 45.48], [-1.8, 6.66, 42.48], [-1.8, 3.85, 42.14], [-1.8, 3.85, 39.64], [-1.79, 6.67, 38.29], [-3.21, 5.26, 37.05], [-0.39, 5.26, 37.05], [-1.8, 3.85, 35.8], [-1.8, 6.66, 34.44], [-1.83, 6.71, 31.93], [-1.77, 3.88, 31.7], [1.02, 9.48, 56.28], [1.0, 6.66, 55.97], [1.01, 6.66, 53.49], [1.02, 9.48, 52.17], [-0.39, 8.07, 50.92], [2.42, 8.07, 50.92], [1.01, 6.66, 49.68], [1.01, 9.47, 48.33], [1.01, 9.47, 45.83], [1.01, 6.67, 45.48], [1.01, 9.48, 42.48], [1.01, 6.66, 42.14], [1.01, 6.66, 39.64], [1.02, 9.48, 38.29], [-0.39, 8.07, 37.05], [2.42, 8.07, 37.05], [1.01, 6.66, 35.8], [1.01, 9.47, 34.49], [0.97, 9.46, 32.01], [1.1, 6.74, 31.62]], "largest_force_eV_per_A": 0.02}, "notes_on_the_results": {"warnings": ["Cu₃NbSe₄'s bare levels, and so the dipole, are those of its partly filled plane, and may be far from a real surface's. So may the line-up, where the crystals hardly bond.", "Alone, the slab of Cu₃NbSe₄ has rearranged, moving an atom of Cu by 4.0 Å. Its bare levels are that slab's, and the work is measured against it.", "The method joins the film to the table's slab again only where under 0.5 J/m² of work is left, so this joined cell is the search's own, and may not be the lowest. A lower one would have a higher work, and could have another line-up and dipole.", "The comparison with measurements had each search's own bare slabs and joined cell, so it doesn't test a work that is found this way.", "The comparison with measurements had no search of the whole zone, and took every spin–orbit shift from r²SCAN, so it doesn't test how the edges of Bi₂OS₂ are found here."]}, "run_times": ["structure search with the learned potential PET-MAD and D3 (144 atoms): 344 s on 16 vCPUs (AMD EPYC).", "r²SCAN+rVV10 potentials and edges of a bulk crystal in our DFT code, 2 runs (8 to 10 atoms): 5 to 6 s each on 16 vCPUs (AMD EPYC).", "HSE06 band edges of a bulk crystal in our DFT code, 2 runs (8 to 10 atoms): 9 to 23 s each on 16 vCPUs (AMD EPYC).", "r²SCAN+rVV10 relaxation of a slab in our DFT code, 3 runs (64 to 144 atoms): 37 to 199 s each on 16 vCPUs (AMD EPYC, Intel Xeon).", "r²SCAN+rVV10 single point of a slab in our DFT code, 3 runs (64 to 144 atoms): 68 to 487 s each on 16 vCPUs (AMD EPYC, Intel Xeon).", "r²SCAN+rVV10 single point of the table's slab in our DFT code (64 atoms): 110 s on 16 vCPUs (Intel Xeon).", "HSE06 band edges of Cu₃NbSe₄, at listed points and over the zone, in our DFT code (8 atoms): 19 s on 16 vCPUs (AMD EPYC).", "HSE06 band edges of Bi₂OS₂, at listed points and over the zone, in our DFT code (10 atoms): 23 s on 16 vCPUs (Intel Xeon).", "HSE06 band edges of Bi₂OS₂ over the zone, without and with spin–orbit coupling, each started from r²SCAN, in our DFT code (10 atoms): 63 s on 16 vCPUs (Intel Xeon)."]}